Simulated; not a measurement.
{"property": "how strain changes a point defect's energies", "host": "bixbyite In2O3", "formula": "In2O3", "defect": "W on a site of In paired with Zn on a site of In", "symbol": "W_In–Zn_In", "method": "Plane-wave PAW DFT, in a supercell of 160 sites with one k-point away from Γ, Gaussian smearing of 0.01 eV and no symmetry, at 0 K and without vibrations, dispersion or spin–orbit coupling. Each charge starts from its own lowest site, structure and spin, which a search of many sites, rebonded shapes and random moves had found in r²SCAN and HSE06, without strain and with an older build. HSE06 relaxed the atoms to 0.005 eV/Å without strain, and to 0.01 at each strain of the series. DD-r²SCAN and r²SCAN each moved the atoms again, without strain. Each method has its own lattice and elastic constants, and its cutoff's middle is 510 eV in HSE06, 570 eV in DD-r²SCAN and 570 eV in r²SCAN. DD-r²SCAN is a dielectric-dependent global hybrid on r²SCAN, whose 23.2% of exact exchange is the inverse of r²SCAN's optical permittivity. Each relaxed cell was searched for lower electronic states. A strained one starts from the unstrained structure and magnetic order, so another form may come lower under strain. Dipoles come from the stress less the perfect supercell's, averaged over the defect's own symmetry. Charged formation energies have Kumagai and Oba's correction, with r²SCAN's static permittivity and its slope in the strain. Their dipoles take the band edge's own slope, in place of the program's estimated offset.", "known_error": "Against measurements, and as a share of their mean size, HSE06 missed the volumes of 12 dopants in Si, Ge, GaAs and diamond by 20% on average, the pressure shifts of 16 levels in Si, Ge, GaAs and InP by 19%, and the traceless dipoles of 6 defects in Si and diamond by 26%, with every clear sign right. Most of those levels' shifts are largely the band's own. No other host was checked, and so no oxide or nitride.", "definitions": "Strain and stress are positive in tension. The conventional cell's a lies along x and its b in the plane of x and y, and tensors are listed as xx, yy, zz, yz, xz and xy. The elastic dipole is minus the formation energy's slope in the strain, with the atoms' chemical potentials fixed. The relaxation volume is that energy's slope in the pressure, where 1 Å³ is 6.24 meV/GPa. It's the crystal's change of volume at a fixed number of sites. An atom's listed neighbours are only its nearest, and may leave out bonds that are over about a tenth longer. A charged defect's values depend on where its electrons go, and have the Fermi level tied to the valence band's top unless they name the conduction band. Where a strain splits either edge, dipoles and slopes take its mean, while the series takes the highest valence state and the lowest conduction one. Under biaxial strain the crystal is a film on the named plane with a free face, and under uniaxial stress a bar along the named direction with free sides, both by linear elasticity. Slopes are for the printed orientation under each equivalent plane or direction. The series takes at each sign the one that lowers the energy most, as if the defect could turn. The values hold only for the printed form and its copies under the host's symmetry. Any form on an unlike site or along an unlike bond wasn't strained, though it can lie close in energy and have slopes of the other sign.", "notes": [], "host_crystal": {"space_group": "Ia-3", "a_b_c_Å": {"HSE06": [10.139, 10.139, 10.139], "DD-r²SCAN": [10.079, 10.079, 10.079], "r²SCAN": [10.157, 10.157, 10.157]}, "volume_per_atom_Å3": {"HSE06": 13.03, "DD-r²SCAN": 12.8, "r²SCAN": 13.1}, "bulk_modulus_GPa": {"HSE06": 171, "DD-r²SCAN": 186, "r²SCAN": 169}, "elastic_constants_in_HSE06_GPa": {"C11": 260, "C12": 127, "C44": 67}, "band_gap_eV": {"HSE06": 2.64, "DD-r²SCAN": 3.67, "r²SCAN": 1.67}, "gap_under_pressure_meV_per_GPa": {"HSE06": 37.1, "DD-r²SCAN": 35.6, "r²SCAN": 33.7}, "dipole_to_add_per_unit_charge_for_the_conduction_band_in_HSE06_eV": [6.3, 6.3, 6.3, 0.0, 0.0, 0.0]}, "states": [{"charge": 2, "net_spin_μB": 0, "structure_in_HSE06": {"point_group_within_0.1_Å": "1", "in_words": "One Zn has 4 O at 1.96 to 2.16 Å, and lies 0.40 Å from a site of In, which in the perfect crystal has 6 neighbours at a mean 2.19 Å. One W has 5 O at 1.81 to 1.96 Å and 1 O at 2.14 Å, and lies on a site of In, which in the perfect crystal has 6 neighbours at a mean 2.19 Å. The host's other largest moves are O by 0.38 Å, O by 0.38 Å, O by 0.34 Å and O by 0.32 Å.", "nearest_atoms_Å": ["Zn -1.19 -0.23 -1.41", "W 1.19 0.23 1.41", "O 0.41 -1.16 0.55", "O 2.42 0.74 0.10", "O 0.06 0.77 2.85", "O 2.09 -1.12 2.48", "O -2.54 1.00 -2.10", "O 0.07 1.55 0.49", "O -2.39 -1.22 -0.15", "O -0.19 -1.68 -2.41", "O 2.55 1.43 2.55", "O 0.21 1.07 -2.42"]}, "Bader_charges_and_volumes_in_HSE06": "Zn +1.36 e and 10.8 Å³; W +3.20 e and 9.0 Å³; the perfect host's In +1.97 e and 12.1 Å³; the perfect host's O -1.32 e and 13.6 Å³", "elastic_dipole_eV": {"HSE06": [-3.3, -5.5, -2.6, 1.1, 1.3, -0.2], "DD-r²SCAN": [-4.2, -6.4, -3.3, 1.1, 1.1, -0.2], "r²SCAN": [-3.9, -5.9, -3.0, 1.1, 1.2, -0.2]}, "relaxation_volume_Å3": {"HSE06": -3.6, "DD-r²SCAN": -4.0, "r²SCAN": -4.0}, "relaxation_volume_with_the_Fermi_level_at_the_conduction_band_Å3": {"HSE06": 8.3, "DD-r²SCAN": 7.4, "r²SCAN": 6.8}, "slopes_of_the_formation_energy": {"meV_per_%_of_biaxial_strain": {"(0 0 1)": {"HSE06": 62, "DD-r²SCAN": 72, "r²SCAN": 68}, "(0 1 0)": {"HSE06": 6, "DD-r²SCAN": 11, "r²SCAN": 10}, "(1 0 0)": {"HSE06": 48, "DD-r²SCAN": 55, "r²SCAN": 50}}, "meV_per_%_of_strain_under_uniaxial_stress": {"[1 1 0]": {"HSE06": 23, "DD-r²SCAN": 28, "r²SCAN": 26}, "[1 -1 0], [1 0 -1]": {"HSE06": 19, "DD-r²SCAN": 20, "r²SCAN": 20}, "[1 0 1]": {"HSE06": -15, "DD-r²SCAN": -11, "r²SCAN": -13}, "[0 1 -1]": {"HSE06": 31, "DD-r²SCAN": 33, "r²SCAN": 31}, "[0 1 1]": {"HSE06": 2, "DD-r²SCAN": 5, "r²SCAN": 3}}}}], "agreement_of_the_methods": "Each of the defect's volumes and slopes has 3 methods. Of the 9 that aren't close to zero, they agree on every sign, and their range is a median 14% of the largest size.", "series_in_HSE06": {"hydrostatic_pressure": {"volume_change_%": [-1.5, 0.0, 1.5], "pressure_GPa": [2.66, 0.0, -2.47], "band_gap_eV": [2.734, 2.637, 2.543], "charge_+2": {"change_in_formation_energy_meV": [-63, 0, 50], "the_same_at_the_conduction_band_meV": [130, 0, -139], "mean_distance_from_Zn_to_its_4_nearest_O_Å": [2.025, 2.034, 2.044], "mean_distance_from_W_to_its_5_nearest_O_Å": [1.895, 1.897, 1.9]}}, "biaxial_strain_on_(0 0 1)_unless_another_is_named": {"strain_%": [-2.0, -1.0, 0.0, 1.0, 2.0], "stress_GPa": [-5.54, -2.7, 0.0, 2.56, 4.99], "volume_change_per_unit_strain": 1.02, "band_gap_eV": [2.72, 2.685, 2.637, 2.558, 2.467], "rise_of_the_valence_top_beyond_its_mean_slope_meV": [38, 15, 0, 13, 33], "charge_+2": {"plane": ["(0 0 1)", "(0 0 1)", null, "(0 1 0)", "(0 1 0)"], "change_in_formation_energy_meV": [-83, -40, 0, 21, 36], "the_same_at_the_conduction_band_meV": [82, 55, 0, -138, -305], "mean_distance_from_Zn_to_its_4_nearest_O_Å": [2.017, 2.025, 2.034, 2.038, 2.042], "mean_distance_from_W_to_its_5_nearest_O_Å": [1.893, 1.895, 1.897, 1.898, 1.899]}}, "uniaxial_stress_along_[1 1 0]_unless_another_is_named": {"strain_%": [-1.0, 0.0, 1.0], "stress_GPa": [-1.81, 0.0, 1.74], "volume_change_per_unit_strain": 0.35, "band_gap_eV": [2.654, 2.637, 2.612], "rise_of_the_valence_top_beyond_its_mean_slope_meV": [5, 0, 3], "charge_+2": {"direction": ["[0 1 -1]", null, "[1 0 1]"], "change_in_formation_energy_meV": [-23, 0, -13], "the_same_at_the_conduction_band_meV": [10, 0, -64], "mean_distance_from_Zn_to_its_4_nearest_O_Å": [2.029, 2.034, 2.03], "mean_distance_from_W_to_its_5_nearest_O_Å": [1.895, 1.897, 1.897]}}}, "run_times": ["HSE06 relaxation and search for lower states of the perfect supercell, in the DFT code (160 atoms): 33 s on one H200.", "HSE06 relaxation and search for lower states, in the DFT code (160 atoms): 35 s on one H100.", "HSE06 relaxations and searches for lower states under strain of the perfect supercell, in the DFT code (160 atoms): 53 s on one H100.", "HSE06 relaxations and searches for lower states under strain of the perfect supercell, in the DFT code, 4 runs (160 atoms): 51 to 116 s each on one H200.", "HSE06 relaxations and searches for lower states under strain, in the DFT code (160 atoms): 240 s on one H100.", "DD-r²SCAN relaxation and search for lower states of the perfect supercell, in the DFT code (160 atoms): 50 s on one H100.", "DD-r²SCAN relaxation and search for lower states, in the DFT code (160 atoms): 51 s on one H100.", "r²SCAN relaxation and search for lower states of the perfect supercell, in the DFT code (160 atoms): 91 s on 16 vCPUs (AMD EPYC).", "r²SCAN relaxation and search for lower states, in the DFT code (160 atoms): 200 s on 16 vCPUs (Intel Xeon 6975P-C)."]}